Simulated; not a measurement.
{"material": "Pnma GeSe(001) on P-3m1 GeSb₄Te₇(0001)", "family": "junctions of semiconductors and insulators", "design": {"substrate": "GeSb4Te7", "film": "GeSe", "fit": 1}, "method": "Our DFT code. r²SCAN+rVV10 with PAW at 480 eV and a dipole correction, on two stoichiometric slabs that meet at one interface, in vacuum. A metal's slab is about 12 Å thick, and another's about 18 to 22 Å, or less in the densest crystals. The learned potential PET-MAD, with D3, thins the strained film, relaxes each slab's far face, and searches the placings of a few stored endings. It moves a magnetic metal, and some other magnets, only as a whole, and those thin as a usual metal does. For up to three pairs of endings, DFT then relaxes up to 6 Å on each side of the interface, with the rest of the film rigid, and the same atoms of each slab alone. The values are those of the pair with the highest work of separation less the cost of its two cuts, which is the potential's less what the bare slabs gain in DFT. Band edges are the unstrained bulk crystals' in HSE06, plus spin–orbit shifts from r²SCAN in VASP where an element is as heavy as Cu (in a magnet, only with Se, Br, Te or I). They are lined up by the atoms' potentials in each slab's middle, and followed to the interface along any field there. Where a metal's carriers enter r²SCAN's own bands, they are read just behind the relaxed atoms. The crystals were relaxed once beforehand in VASP's r²SCAN+rVV10, and PET-MAD ranked their faces.", "check_against_measurements": {"summary": "The valence offsets were compared with published measurements on 103 pairs, whatever face was measured, and the conduction offsets on 40, many of them derived from measured gaps. They were 0.91 and 0.93 eV off (root mean square). Half of the valence offsets were within 0.38 eV, but 19 missed by over 1 eV, and the worst by 3.9 eV. Sorted afterwards, those with a face that is said to be made neutral by a partly filled plane, or with a warning of a field, did no better than predicting no change, and those with a gap of over 6 eV were about 1.2 eV off. The work and the dipole are unchecked. About a fifth of the library was added after this comparison: most of its magnets, ordered alloys and semimetals, every crystal of over 24 atoms, and those with Pr, Nd or a noble gas.", "properties": {"valence offset": {"bar": "missed, with a mean error in a change of 0.92 eV, against a bar of 0.35 and 1.76 for predicting no change", "least_change_taken_as_resolved": "0.95 eV"}, "conduction offset": {"bar": "missed, with a mean error in a change of 0.70 eV, against a bar of 0.35 and 1.42 for predicting no change", "least_change_taken_as_resolved": "0.95 eV"}}}, "no_result": "The band edges of bulk GeSb₄Te₇ couldn't be calculated, so no DFT was run on the interface. The electrons did not reach self-consistency.", "run_times": ["structure search with the learned potential PET-MAD and D3 (140 atoms): 224 s on 16 vCPUs (AMD EPYC).", "r²SCAN+rVV10 potentials and edges of a bulk crystal in our DFT code, 2 runs (8 to 12 atoms): 7 to 17 s each on 16 vCPUs (AMD EPYC).", "HSE06 band edges of a bulk crystal in our DFT code, 2 runs (8 to 12 atoms): 10 to 36 s each on 16 vCPUs (AMD EPYC)."]}